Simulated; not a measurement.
{"series": "Selective deposition: each precursor on a layer of SiMe₂Cl₂ [dichlorodimethylsilane] on amorphous Si₃N₄ with 4.3 NH₂ and 4.3 NH per nm²", "what_changes": "the precursor", "about": "These values are gathered from the members' own records, and the series may have further members that aren't given here. A pair of members is compared in the methods that have both. The methods disagree on it if two put it in opposite orders, each by more than any stated margin, and it's otherwise too close to tell if one is within that margin. Signs are counted likewise. A percentage is null where the mean size is within the margin. Agreement between methods doesn't show that they're right.", "quantities": [{"quantity": "the whole precursor's adsorption energy on the full layer, in eV", "methods_and_checks": ["Plane-wave PAW DFT on slabs in the DFT code. Learned potentials proposed the structures, r²SCAN+rVV10 converged them, and any other method is a single point on those. Energies have no zero-point terms. Each member has the fastest of its searched reactions, by transition-state theory at 250 °C and 10 Pa, so the sort can change along the series. A product can fall back until its by-product leaves, or until a further step uses it up, which is assumed to take a second. An H atom that splits off an arriving molecule on a metal is assumed not to return. The layer is one packing in a small periodic cell, on an ideal slab, and a missing molecule repeats in every cell. A real layer has a range of gaps, and boundaries and dirt, and can spread aside to make room. A co-reactant can also change it, as by hydrolysing a silane's remaining ligands. So these numbers don't say whether a real film grows. No barrier in a layer has been checked against a measurement. Forty cases on layers were searched again, from another seed and with twice the effort. In r²SCAN+rVV10, 76 bound states moved by 0.06 eV on average (5% of the binding), and three were lower by 0.2 to 0.9 eV. 126 reactions' tops moved by 0.15 eV (13% of their mean distance from the gas's level): 12 were lower by 0.2 to 1.3 eV, and 14 higher by 0.2 to 1.0. So the fastest rate at 250 °C moved over a hundredfold on 17 of 75 faces. Both searches share their potentials and their rules for sites, and can miss the same path. These are calculated steps on ideal slabs, and no forecast of whether or where a film grows, even where the methods agree. A rule that we built on such steps called 22 of 50 published cases of selective deposition rightly (44%), where always saying “no selectivity” gets 25."], "members": [{"member": "Hf(NMe₂)₄ [tetrakis(dimethylamido)hafnium]", "r²SCAN+rVV10": -0.77, "rev-vdW-DF2": -0.68, "optB88-vdW": -1.02, "HSE06-D3(BJ)": -0.82, "ωB97M-V": -0.88}, {"member": "HfCl₄ [hafnium tetrachloride]", "r²SCAN+rVV10": -0.69, "rev-vdW-DF2": -0.52, "optB88-vdW": -0.73, "HSE06-D3(BJ)": -0.75, "ωB97M-V": -0.79}, {"member": "MoCl₅ [molybdenum pentachloride]", "r²SCAN+rVV10": -0.61, "rev-vdW-DF2": -0.56, "optB88-vdW": -0.78, "HSE06-D3(BJ)": -0.58}, {"member": "MoO₂Cl₂ [dichlorodioxomolybdenum]", "r²SCAN+rVV10": -0.82, "rev-vdW-DF2": -0.55, "optB88-vdW": -0.77, "HSE06-D3(BJ)": -0.98}, {"member": "Ru(EtCp)₂ [bis(ethylcyclopentadienyl)ruthenium]", "r²SCAN+rVV10": -0.82, "rev-vdW-DF2": -0.76, "optB88-vdW": -1.1, "HSE06-D3(BJ)": -0.89, "ωB97M-V": -0.95}, {"member": "Ru(tmm)(CO)₃ [tricarbonyl(trimethylenemethane)ruthenium]", "r²SCAN+rVV10": -0.55, "rev-vdW-DF2": -0.49, "optB88-vdW": -0.73, "HSE06-D3(BJ)": -0.58, "ωB97M-V": -0.61}], "agreement": {"margin": 0.1, "all methods": {"on_each_member's_sign": {"agree": 6, "disagree": 0}, "on_each_pair's_order": {"agree": 5, "disagree": 1, "too_close_to_tell": 9}}, "rev-vdW-DF2 against r²SCAN+rVV10": {"on_each_member's_sign": {"agree": 6, "disagree": 0}, "on_each_pair's_order": {"agree": 5, "disagree": 0, "too_close_to_tell": 10}, "mean_difference": 0.117, "mean_absolute_difference_as_percent_of_the_mean_size": 16.4, "mean_absolute_difference_in_changes_between_members_as_percent_of_their_mean_size": 70.9}, "optB88-vdW against r²SCAN+rVV10": {"on_each_member's_sign": {"agree": 6, "disagree": 0}, "on_each_pair's_order": {"agree": 5, "disagree": 0, "too_close_to_tell": 10}, "mean_difference": -0.145, "mean_absolute_difference_as_percent_of_the_mean_size": 22.8, "mean_absolute_difference_in_changes_between_members_as_percent_of_their_mean_size": 111.2}, "HSE06-D3(BJ) against r²SCAN+rVV10": {"on_each_member's_sign": {"agree": 6, "disagree": 0}, "on_each_pair's_order": {"agree": 9, "disagree": 0, "too_close_to_tell": 6}, "mean_difference": -0.0567, "mean_absolute_difference_as_percent_of_the_mean_size": 9.4, "mean_absolute_difference_in_changes_between_members_as_percent_of_their_mean_size": 52.4}, "ωB97M-V against r²SCAN+rVV10": {"on_each_member's_sign": {"agree": 4, "disagree": 0}, "on_each_pair's_order": {"agree": 4, "disagree": 0, "too_close_to_tell": 2}, "mean_difference": -0.1, "mean_absolute_difference_as_percent_of_the_mean_size": 14.1, "mean_absolute_difference_in_changes_between_members_as_percent_of_their_mean_size": 24.7}}}, {"quantity": "the energy of the fastest reaction's top on the full layer, from the reactants, in eV", "methods_and_checks": ["Plane-wave PAW DFT on slabs in the DFT code. Learned potentials proposed the structures, r²SCAN+rVV10 converged them, and any other method is a single point on those. Energies have no zero-point terms. Each member has the fastest of its searched reactions, by transition-state theory at 250 °C and 10 Pa, so the sort can change along the series. A product can fall back until its by-product leaves, or until a further step uses it up, which is assumed to take a second. An H atom that splits off an arriving molecule on a metal is assumed not to return. The layer is one packing in a small periodic cell, on an ideal slab, and a missing molecule repeats in every cell. A real layer has a range of gaps, and boundaries and dirt, and can spread aside to make room. A co-reactant can also change it, as by hydrolysing a silane's remaining ligands. So these numbers don't say whether a real film grows. No barrier in a layer has been checked against a measurement. Forty cases on layers were searched again, from another seed and with twice the effort. In r²SCAN+rVV10, 76 bound states moved by 0.06 eV on average (5% of the binding), and three were lower by 0.2 to 0.9 eV. 126 reactions' tops moved by 0.15 eV (13% of their mean distance from the gas's level): 12 were lower by 0.2 to 1.3 eV, and 14 higher by 0.2 to 1.0. So the fastest rate at 250 °C moved over a hundredfold on 17 of 75 faces. Both searches share their potentials and their rules for sites, and can miss the same path. These are calculated steps on ideal slabs, and no forecast of whether or where a film grows, even where the methods agree. A rule that we built on such steps called 22 of 50 published cases of selective deposition rightly (44%), where always saying “no selectivity” gets 25."], "members": [{"member": "Hf(NMe₂)₄ [tetrakis(dimethylamido)hafnium]", "note": "N–H* + Hf(NMe₂)₄ → N–Hf(NMe₂)₃* + HNMe₂.", "r²SCAN+rVV10": 1.01, "rev-vdW-DF2": 1.25, "optB88-vdW": 0.86, "HSE06-D3(BJ)": 1.1, "ωB97M-V": 0.79}, {"member": "HfCl₄ [hafnium tetrachloride]", "note": "N–H* + HfCl₄ → N–HfCl₃* + HCl.", "r²SCAN+rVV10": 0.69, "rev-vdW-DF2": 0.93, "optB88-vdW": 0.76, "HSE06-D3(BJ)": 0.46, "ωB97M-V": 0.54}, {"member": "MoCl₅ [molybdenum pentachloride]", "note": "N–H* + MoCl₅ → N–MoCl₄* + HCl. Its top is a constrained structure, and no saddle. Somewhere on its path other bonds changed too, or an inhibitor was pushed up.", "r²SCAN+rVV10": 0.18, "rev-vdW-DF2": 0.44, "optB88-vdW": 0.27, "HSE06-D3(BJ)": -0.1}, {"member": "MoO₂Cl₂ [dichlorodioxomolybdenum]", "note": "N–H* + MoO₂Cl₂ → N–MoO₂Cl* + HCl.", "r²SCAN+rVV10": 0.45, "rev-vdW-DF2": 0.67, "optB88-vdW": 0.48, "HSE06-D3(BJ)": 0.32}, {"member": "Ru(EtCp)₂ [bis(ethylcyclopentadienyl)ruthenium]", "note": "N–H* + Ru(EtCp)₂ → N–Ru(EtCp)* + EtCpH.", "r²SCAN+rVV10": 3.41, "rev-vdW-DF2": 3.41, "optB88-vdW": 3.01, "HSE06-D3(BJ)": 3.53, "ωB97M-V": 3.62}, {"member": "Ru(tmm)(CO)₃ [tricarbonyl(trimethylenemethane)ruthenium]", "note": "N–H* + Ru(tmm)(CO)₃ → N–Ru(CO)₃(tmm·H)*. Its top is a constrained structure, and no saddle.", "r²SCAN+rVV10": 2.08, "rev-vdW-DF2": 2.24, "optB88-vdW": 1.93, "HSE06-D3(BJ)": 2.15, "ωB97M-V": 1.94}], "agreement": {"margin": 0.1, "all methods": {"on_each_member's_sign": {"agree": 5, "disagree": 0, "too_close_to_tell": 1}, "on_each_pair's_order": {"agree": 14, "disagree": 0, "too_close_to_tell": 1}}, "rev-vdW-DF2 against r²SCAN+rVV10": {"on_each_member's_sign": {"agree": 6, "disagree": 0}, "on_each_pair's_order": {"agree": 15, "disagree": 0}, "mean_difference": 0.187, "mean_absolute_difference_as_percent_of_the_mean_size": 14.3, "mean_absolute_difference_in_changes_between_members_as_percent_of_their_mean_size": 7.3}, "optB88-vdW against r²SCAN+rVV10": {"on_each_member's_sign": {"agree": 6, "disagree": 0}, "on_each_pair's_order": {"agree": 14, "disagree": 0, "too_close_to_tell": 1}, "mean_difference": -0.085, "mean_absolute_difference_as_percent_of_the_mean_size": 11.4, "mean_absolute_difference_in_changes_between_members_as_percent_of_their_mean_size": 15.4}, "HSE06-D3(BJ) against r²SCAN+rVV10": {"on_each_member's_sign": {"agree": 5, "disagree": 0, "too_close_to_tell": 1}, "on_each_pair's_order": {"agree": 15, "disagree": 0}, "mean_difference": -0.06, "mean_absolute_difference_as_percent_of_the_mean_size": 11.8, "mean_absolute_difference_in_changes_between_members_as_percent_of_their_mean_size": 14.8}, "ωB97M-V against r²SCAN+rVV10": {"on_each_member's_sign": {"agree": 4, "disagree": 0}, "on_each_pair's_order": {"agree": 6, "disagree": 0}, "mean_difference": -0.075, "mean_absolute_difference_as_percent_of_the_mean_size": 10.0, "mean_absolute_difference_in_changes_between_members_as_percent_of_their_mean_size": 14.1}}}, {"quantity": "the whole precursor's adsorption energy on the layer with one molecule missing, in eV", "methods_and_checks": ["Plane-wave PAW DFT on slabs in the DFT code. Learned potentials proposed the structures, r²SCAN+rVV10 converged them, and any other method is a single point on those. Energies have no zero-point terms. Each member has the fastest of its searched reactions, by transition-state theory at 250 °C and 10 Pa, so the sort can change along the series. A product can fall back until its by-product leaves, or until a further step uses it up, which is assumed to take a second. An H atom that splits off an arriving molecule on a metal is assumed not to return. The layer is one packing in a small periodic cell, on an ideal slab, and a missing molecule repeats in every cell. A real layer has a range of gaps, and boundaries and dirt, and can spread aside to make room. A co-reactant can also change it, as by hydrolysing a silane's remaining ligands. So these numbers don't say whether a real film grows. No barrier in a layer has been checked against a measurement. Forty cases on layers were searched again, from another seed and with twice the effort. In r²SCAN+rVV10, 76 bound states moved by 0.06 eV on average (5% of the binding), and three were lower by 0.2 to 0.9 eV. 126 reactions' tops moved by 0.15 eV (13% of their mean distance from the gas's level): 12 were lower by 0.2 to 1.3 eV, and 14 higher by 0.2 to 1.0. So the fastest rate at 250 °C moved over a hundredfold on 17 of 75 faces. Both searches share their potentials and their rules for sites, and can miss the same path. These are calculated steps on ideal slabs, and no forecast of whether or where a film grows, even where the methods agree. A rule that we built on such steps called 22 of 50 published cases of selective deposition rightly (44%), where always saying “no selectivity” gets 25."], "members": [{"member": "Hf(NMe₂)₄ [tetrakis(dimethylamido)hafnium]", "r²SCAN+rVV10": -0.89, "rev-vdW-DF2": -0.77, "optB88-vdW": -1.13, "HSE06-D3(BJ)": -0.97, "ωB97M-V": -1.02}, {"member": "HfCl₄ [hafnium tetrachloride]", "r²SCAN+rVV10": -1.68, "rev-vdW-DF2": -1.39, "optB88-vdW": -1.63, "HSE06-D3(BJ)": -1.93, "ωB97M-V": -1.85}, {"member": "MoCl₅ [molybdenum pentachloride]", "r²SCAN+rVV10": -1.19, "rev-vdW-DF2": -1.05, "optB88-vdW": -1.3, "HSE06-D3(BJ)": -1.39}, {"member": "MoO₂Cl₂ [dichlorodioxomolybdenum]", "r²SCAN+rVV10": -1.28, "rev-vdW-DF2": -1.06, "optB88-vdW": -1.26, "HSE06-D3(BJ)": -1.48}, {"member": "Ru(EtCp)₂ [bis(ethylcyclopentadienyl)ruthenium]", "r²SCAN+rVV10": -0.93, "rev-vdW-DF2": -0.82, "optB88-vdW": -1.14, "HSE06-D3(BJ)": -1.01, "ωB97M-V": -1.08}, {"member": "Ru(tmm)(CO)₃ [tricarbonyl(trimethylenemethane)ruthenium]", "r²SCAN+rVV10": -0.59, "rev-vdW-DF2": -0.52, "optB88-vdW": -0.8, "HSE06-D3(BJ)": -0.62, "ωB97M-V": -0.65}], "agreement": {"margin": 0.1, "all methods": {"on_each_member's_sign": {"agree": 6, "disagree": 0}, "on_each_pair's_order": {"agree": 13, "disagree": 0, "too_close_to_tell": 2}}, "rev-vdW-DF2 against r²SCAN+rVV10": {"on_each_member's_sign": {"agree": 6, "disagree": 0}, "on_each_pair's_order": {"agree": 13, "disagree": 0, "too_close_to_tell": 2}, "mean_difference": 0.158, "mean_absolute_difference_as_percent_of_the_mean_size": 14.5, "mean_absolute_difference_in_changes_between_members_as_percent_of_their_mean_size": 21.1}, "optB88-vdW against r²SCAN+rVV10": {"on_each_member's_sign": {"agree": 6, "disagree": 0}, "on_each_pair's_order": {"agree": 13, "disagree": 0, "too_close_to_tell": 2}, "mean_difference": -0.117, "mean_absolute_difference_as_percent_of_the_mean_size": 12.8, "mean_absolute_difference_in_changes_between_members_as_percent_of_their_mean_size": 32.6}, "HSE06-D3(BJ) against r²SCAN+rVV10": {"on_each_member's_sign": {"agree": 6, "disagree": 0}, "on_each_pair's_order": {"agree": 13, "disagree": 0, "too_close_to_tell": 2}, "mean_difference": -0.14, "mean_absolute_difference_as_percent_of_the_mean_size": 12.8, "mean_absolute_difference_in_changes_between_members_as_percent_of_their_mean_size": 23.0}, "ωB97M-V against r²SCAN+rVV10": {"on_each_member's_sign": {"agree": 4, "disagree": 0}, "on_each_pair's_order": {"agree": 5, "disagree": 0, "too_close_to_tell": 1}, "mean_difference": -0.128, "mean_absolute_difference_as_percent_of_the_mean_size": 12.5, "mean_absolute_difference_in_changes_between_members_as_percent_of_their_mean_size": 10.6}}}, {"quantity": "the energy of the fastest reaction's top on the layer with one molecule missing, from the reactants, in eV", "methods_and_checks": ["Plane-wave PAW DFT on slabs in the DFT code. Learned potentials proposed the structures, r²SCAN+rVV10 converged them, and any other method is a single point on those. Energies have no zero-point terms. Each member has the fastest of its searched reactions, by transition-state theory at 250 °C and 10 Pa, so the sort can change along the series. A product can fall back until its by-product leaves, or until a further step uses it up, which is assumed to take a second. An H atom that splits off an arriving molecule on a metal is assumed not to return. The layer is one packing in a small periodic cell, on an ideal slab, and a missing molecule repeats in every cell. A real layer has a range of gaps, and boundaries and dirt, and can spread aside to make room. A co-reactant can also change it, as by hydrolysing a silane's remaining ligands. So these numbers don't say whether a real film grows. No barrier in a layer has been checked against a measurement. Forty cases on layers were searched again, from another seed and with twice the effort. In r²SCAN+rVV10, 76 bound states moved by 0.06 eV on average (5% of the binding), and three were lower by 0.2 to 0.9 eV. 126 reactions' tops moved by 0.15 eV (13% of their mean distance from the gas's level): 12 were lower by 0.2 to 1.3 eV, and 14 higher by 0.2 to 1.0. So the fastest rate at 250 °C moved over a hundredfold on 17 of 75 faces. Both searches share their potentials and their rules for sites, and can miss the same path. These are calculated steps on ideal slabs, and no forecast of whether or where a film grows, even where the methods agree. A rule that we built on such steps called 22 of 50 published cases of selective deposition rightly (44%), where always saying “no selectivity” gets 25."], "members": [{"member": "Hf(NMe₂)₄ [tetrakis(dimethylamido)hafnium]", "note": "N–H* + Hf(NMe₂)₄ → N–Hf(NMe₂)₃* + HNMe₂.", "r²SCAN+rVV10": 0.03, "rev-vdW-DF2": 0.31, "optB88-vdW": -0.07, "HSE06-D3(BJ)": 0.1, "ωB97M-V": -0.07}, {"member": "HfCl₄ [hafnium tetrachloride]", "note": "N–H* + HfCl₄ → N–HfCl₃* + HCl. Its top is a constrained structure, and no saddle. Its products apart lie higher still.", "r²SCAN+rVV10": -0.52, "rev-vdW-DF2": -0.33, "optB88-vdW": -0.53, "HSE06-D3(BJ)": -0.76, "ωB97M-V": -0.63}, {"member": "MoCl₅ [molybdenum pentachloride]", "note": "N–H* + MoCl₅ → N–MoCl₄* + HCl.", "r²SCAN+rVV10": -0.06, "rev-vdW-DF2": 0.07, "optB88-vdW": -0.16, "HSE06-D3(BJ)": -0.27}, {"member": "MoO₂Cl₂ [dichlorodioxomolybdenum]", "note": "N–H* + MoO₂Cl₂ → N–MoO₂Cl* + HCl. Its top is a constrained structure, and no saddle. Its products apart lie higher still.", "r²SCAN+rVV10": -0.58, "rev-vdW-DF2": -0.4, "optB88-vdW": -0.6, "HSE06-D3(BJ)": -0.8}, {"member": "Ru(EtCp)₂ [bis(ethylcyclopentadienyl)ruthenium]", "note": "N–H* + Ru(EtCp)₂ → N–Ru(EtCp)* + EtCpH.", "r²SCAN+rVV10": 1.9, "rev-vdW-DF2": 1.9, "optB88-vdW": 1.53, "HSE06-D3(BJ)": 2.02, "ωB97M-V": 2.2}, {"member": "Ru(tmm)(CO)₃ [tricarbonyl(trimethylenemethane)ruthenium]", "note": "Ru(tmm)(CO)₃ → Ru(tmm)(CO)₂* + CO.", "r²SCAN+rVV10": 1.27, "rev-vdW-DF2": 1.35, "optB88-vdW": 1.01, "HSE06-D3(BJ)": 1.24, "ωB97M-V": 1.08}], "agreement": {"margin": 0.1, "all methods": {"on_each_member's_sign": {"agree": 4, "disagree": 0, "too_close_to_tell": 2}, "on_each_pair's_order": {"agree": 13, "disagree": 0, "too_close_to_tell": 2}}, "rev-vdW-DF2 against r²SCAN+rVV10": {"on_each_member's_sign": {"agree": 4, "disagree": 0, "too_close_to_tell": 2}, "on_each_pair's_order": {"agree": 13, "disagree": 0, "too_close_to_tell": 2}, "mean_difference": 0.143, "mean_absolute_difference_as_percent_of_the_mean_size": 19.7, "mean_absolute_difference_in_changes_between_members_as_percent_of_their_mean_size": 10.0}, "optB88-vdW against r²SCAN+rVV10": {"on_each_member's_sign": {"agree": 4, "disagree": 0, "too_close_to_tell": 2}, "on_each_pair's_order": {"agree": 13, "disagree": 0, "too_close_to_tell": 2}, "mean_difference": -0.143, "mean_absolute_difference_as_percent_of_the_mean_size": 19.7, "mean_absolute_difference_in_changes_between_members_as_percent_of_their_mean_size": 14.1}, "HSE06-D3(BJ) against r²SCAN+rVV10": {"on_each_member's_sign": {"agree": 4, "disagree": 0, "too_close_to_tell": 2}, "on_each_pair's_order": {"agree": 13, "disagree": 0, "too_close_to_tell": 2}, "mean_difference": -0.085, "mean_absolute_difference_as_percent_of_the_mean_size": 20.4, "mean_absolute_difference_in_changes_between_members_as_percent_of_their_mean_size": 16.0}, "ωB97M-V against r²SCAN+rVV10": {"on_each_member's_sign": {"agree": 3, "disagree": 0, "too_close_to_tell": 1}, "on_each_pair's_order": {"agree": 6, "disagree": 0}, "mean_difference": -0.025, "mean_absolute_difference_as_percent_of_the_mean_size": 18.8, "mean_absolute_difference_in_changes_between_members_as_percent_of_their_mean_size": 17.4}}}]}